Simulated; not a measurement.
{"series": "Thermal ALD from MoO2I2 and B2H6", "what_changes": "the film or its face", "about": "These values are gathered from the members' own records, and the series may have further members that aren't given here. A pair of members is compared in the methods that have both. The methods disagree on it if two put it in opposite orders, each by more than any stated margin, and it's otherwise too close to tell if one is within that margin. Signs are counted likewise. A percentage is null where the mean size is within the margin. Agreement between methods doesn't show that they're right.", "quantities": [{"quantity": "the lowest temperature at which the precursor by itself goes on depositing its metal, or a carbide, nitride, oxide or phosphide of it, in K", "methods_and_checks": ["Our own mean-field simulations of thermal ALD on one face of the film, every 25 °C from 50 to 650 °C, with rate constants from plane-wave DFT: rev-vdW-DF2's structures and vibrations, and each functional's single points. Doses are 10 Pa of the precursor for 2 s and 100 Pa of each co-reactant for 10 s. optB88-vdW is close kin to rev-vdW-DF2, and RPBE has no dispersion, which can give a molecule a false barrier to landing. The model has only the film's own surface and buries free carbon only where a quantity says so, so it can miss the decomposition that ends a real window. It assumes that by-products never return, so that an uphill cycle can run, that a dose of Si or B limits itself, and that just one layer of a compound film can react in a cycle, and mixes freely. It also assumes that H and a co-reactant's own species don't crowd the precursor's, though in DFT's layers they do. Many windows rest on that, so a note gives rev-vdW-DF2's value with shared crowding where it differs. Each cycle has its own list of steps, whose choice can change a carbon-bearing precursor's growth hundreds of times, and decide whether there is any. A full layer can jam, since a step's products need their whole size in it, which can give a false lack of growth. Growth can be very sensitive to those sizes: making one residue 7% smaller cut one cycle's a hundredfold, and giving fragments that differ only in H their own sizes, in place of one, moved some onsets by over 200 K, in several functionals alike. Growth counts as the film's where it's near its composition, the precursor doesn't go on depositing with its residues, and no one foreign solid stays favoured, with over one atom a nm² of its foreign elements on the face, through all the doses (in unlimited growth, the precursor's) of the last cycle, or of most of the last ones where they swing. One usually is after some dose, so a real film may be impure. Growth doesn't count as self-limited where a longer dose of the precursor, or of a co-reactant with Al or Zn, was found to raise the deposit steeply, to several layers. All four functionals put every checked deposition from a halide, a carbonyl or RuO4 too far uphill, by about half of its enthalpy's mean size, so a lack of growth, or etching, may be false even where they agree. This model missed our pass mark against published processes (70% of each outcome right, and temperatures within 50 K, better than guessing their median and 75% in order). So did an earlier version, whose cases guided its changes. It ran at its own doses, on flat faces, and is fitted to no case, but wasn't built blind to any. Growth counted, self-limited or not, at any temperature that the paper tried, unless one foreign solid stayed favoured. The figures are rev-vdW-DF2's. Its new cases are too few for a pass. Of 6 processes that grew the metal, it grew it in 3, but all of those are just old cases with one more dose. In 6 that grew an oxide or a nitride, it grew no metal, but nothing else either. For 7 precursors, its temperatures of decomposition were a mean 219 K from the published ones (42% of the absolute temperature; +162 K with its sign), or 120 K (23%; +40 K) if their carbon can become graphite, against 85 K for guessing their median. Many of the published ones are only upper bounds, and one is disputed. On the old cases, which are no test of the changes, it grew the metal in 19 of the 24 that did (RPBE in 4, and rev-vdW-DF2 in 2 if every adsorbate crowds every other), and wrongly in 3 of the 11 that didn't. It was off by 78 K (16%; +58 K) in 18 lowest reported temperatures of growth, against 47 K for guessing, and by 267 K (50%; +255 K) in 8 of decomposition, or 126 K (24%; +37 K) with graphite, against 86 K. Temperatures outside 50 to 650 °C count as those ends, and without graphite 9 of the 15 precursors didn't decompose below 650 °C. Most of the processes that grew the metal burn the ligands of Ru, Rh or Ir, and none confirms the model's growth from a chloride, or of a silicide or an aluminide. The model also missed our pass mark on published processes for Co, Cu, Ni, Pt, W and four nitrides, with no silicide or aluminide among them. They were listed beforehand, but the model was then changed after runs on closely related cycles, and a few weren't calculated. In rev-vdW-DF2 it grew the metal in 13 of 15 that did (7 if every adsorbate crowds every other, and 4 in RPBE), though two of those were only a Cu precursor's own decomposition. The count stayed at 13 until more of nitrogen's steps were added, which made it 14, but that came after these results had been seen, so the gain is no test. It grew the metal in just 2 of 12 more that had been set aside as poorer tests. It grew a conducting nitride in 2 of 10 that did, and only from 450 °C. Of 28 that gave an oxide, another nitride or nothing, it wrongly grew the conductor in 11 (4 with that crowding), and nothing in 14. With O₂ or O₃ as the only co-reactant, all 12 processes of Co, Cu, Ni and W really gave oxides, but it gave the metal in 7. It was off by a mean 122 K (23% of the absolute temperature; +89 K with its sign) in 11 lowest reported temperatures of growth, most of all on the nitrides, against 79 K for guessing their median. In 11 temperatures of decomposition, many only bounds and none on Cu or Ni, it was off by 264 K (51%; +264 K), or 135 K (26%; +84 K) with graphite, against 66 K. Those figures count as 650 °C the 2 that didn't grow below that, and the 7 that didn't decompose (1 with graphite)."], "members": [{"member": "Mo(110)", "note": "None up to 923 K in rev-vdW-DF2, r²SCAN+rVV10, optB88-vdW and RPBE. In rev-vdW-DF2 MoO2I2's dose is over 10,000 times its vapour pressure at 50 to 75 °C, so it would probably just condense there. The model doesn't let it, so any growth there may be false. Near or below the simulated amounts of O*, DFT's layers rebuild the face or react, so their saturation is unsure, and a real face may go on reacting."}, {"member": "Mo(111)", "note": "None up to 923 K in RPBE. MoO2I or MoO3 leaves as fast as its vapour pressure in the model allows at 550 and 650 °C in rev-vdW-DF2; 550 to 650 °C in optB88-vdW. That rate is an upper bound, and the pressure can be several powers of ten off, so any etching, onset or end of growth there is unsure. In rev-vdW-DF2 MoO2I2's dose is over 10,000 times its vapour pressure at 50 to 75 °C, so it would probably just condense there. The model doesn't let it, so any growth there may be false. In rev-vdW-DF2 at 225 to 650 °C the cycles leave over 1.5 units of adsorbed oxide on each nm². Its crowding is from DFT's layers, which from 5 or 6 units a nm² are two storeys of linked oxide, so a real face may go on oxidising. Those curves are unsure among O*, and any oxyhalides keep their footprints. ", "rev-vdW-DF2": 523.0, "r²SCAN+rVV10": 573.0, "optB88-vdW": 498.0}, {"member": "Mo(321)", "note": "None up to 923 K in r²SCAN+rVV10 and RPBE. In RPBE it may lie at a temperature above 673 K whose equations couldn't be integrated. In the model all sites are alike, and each fragment and top has the best place that was found, so on this face every site can act as the step's edge, and the terraces have no paths of their own. MoO3 leaves as fast as its vapour pressure in the model allows at 650 °C in rev-vdW-DF2. That rate is an upper bound, and the pressure can be several powers of ten off, so any etching, onset or end of growth there is unsure. In rev-vdW-DF2 MoO2I2's dose is over 10,000 times its vapour pressure at 50 to 75 °C, so it would probably just condense there. The model doesn't let it, so any growth there may be false. Near or below the simulated amounts of O*, DFT's layers rebuild the face or react, so their saturation is unsure, and a real face may go on reacting.", "rev-vdW-DF2": 523.0, "optB88-vdW": 523.0}], "agreement": {"margin": 25.0, "all methods": {"on_each_member's_sign": {"agree": 2, "disagree": 0}, "on_each_pair's_order": {"agree": 0, "disagree": 0, "too_close_to_tell": 1}}, "optB88-vdW against rev-vdW-DF2": {"on_each_member's_sign": {"agree": 2, "disagree": 0}, "on_each_pair's_order": {"agree": 0, "disagree": 0, "too_close_to_tell": 1}, "mean_difference": -12.5, "mean_absolute_difference_as_percent_of_the_mean_size": 2.4, "mean_absolute_difference_in_changes_between_members_as_percent_of_their_mean_size": null}}}, {"quantity": "the width of the film's window of self-limited growth up to 400 °C, in K (25 for each temperature in it)", "methods_and_checks": ["Our own mean-field simulations of thermal ALD on one face of the film, every 25 °C from 50 to 650 °C, with rate constants from plane-wave DFT: rev-vdW-DF2's structures and vibrations, and each functional's single points. Doses are 10 Pa of the precursor for 2 s and 100 Pa of each co-reactant for 10 s. optB88-vdW is close kin to rev-vdW-DF2, and RPBE has no dispersion, which can give a molecule a false barrier to landing. The model has only the film's own surface and buries free carbon only where a quantity says so, so it can miss the decomposition that ends a real window. It assumes that by-products never return, so that an uphill cycle can run, that a dose of Si or B limits itself, and that just one layer of a compound film can react in a cycle, and mixes freely. It also assumes that H and a co-reactant's own species don't crowd the precursor's, though in DFT's layers they do. Many windows rest on that, so a note gives rev-vdW-DF2's value with shared crowding where it differs. Each cycle has its own list of steps, whose choice can change a carbon-bearing precursor's growth hundreds of times, and decide whether there is any. A full layer can jam, since a step's products need their whole size in it, which can give a false lack of growth. Growth can be very sensitive to those sizes: making one residue 7% smaller cut one cycle's a hundredfold, and giving fragments that differ only in H their own sizes, in place of one, moved some onsets by over 200 K, in several functionals alike. Growth counts as the film's where it's near its composition, the precursor doesn't go on depositing with its residues, and no one foreign solid stays favoured, with over one atom a nm² of its foreign elements on the face, through all the doses (in unlimited growth, the precursor's) of the last cycle, or of most of the last ones where they swing. One usually is after some dose, so a real film may be impure. Growth doesn't count as self-limited where a longer dose of the precursor, or of a co-reactant with Al or Zn, was found to raise the deposit steeply, to several layers. All four functionals put every checked deposition from a halide, a carbonyl or RuO4 too far uphill, by about half of its enthalpy's mean size, so a lack of growth, or etching, may be false even where they agree. This model missed our pass mark against published processes (70% of each outcome right, and temperatures within 50 K, better than guessing their median and 75% in order). So did an earlier version, whose cases guided its changes. It ran at its own doses, on flat faces, and is fitted to no case, but wasn't built blind to any. Growth counted, self-limited or not, at any temperature that the paper tried, unless one foreign solid stayed favoured. The figures are rev-vdW-DF2's. Its new cases are too few for a pass. Of 6 processes that grew the metal, it grew it in 3, but all of those are just old cases with one more dose. In 6 that grew an oxide or a nitride, it grew no metal, but nothing else either. For 7 precursors, its temperatures of decomposition were a mean 219 K from the published ones (42% of the absolute temperature; +162 K with its sign), or 120 K (23%; +40 K) if their carbon can become graphite, against 85 K for guessing their median. Many of the published ones are only upper bounds, and one is disputed. On the old cases, which are no test of the changes, it grew the metal in 19 of the 24 that did (RPBE in 4, and rev-vdW-DF2 in 2 if every adsorbate crowds every other), and wrongly in 3 of the 11 that didn't. It was off by 78 K (16%; +58 K) in 18 lowest reported temperatures of growth, against 47 K for guessing, and by 267 K (50%; +255 K) in 8 of decomposition, or 126 K (24%; +37 K) with graphite, against 86 K. Temperatures outside 50 to 650 °C count as those ends, and without graphite 9 of the 15 precursors didn't decompose below 650 °C. Most of the processes that grew the metal burn the ligands of Ru, Rh or Ir, and none confirms the model's growth from a chloride, or of a silicide or an aluminide. The model also missed our pass mark on published processes for Co, Cu, Ni, Pt, W and four nitrides, with no silicide or aluminide among them. They were listed beforehand, but the model was then changed after runs on closely related cycles, and a few weren't calculated. In rev-vdW-DF2 it grew the metal in 13 of 15 that did (7 if every adsorbate crowds every other, and 4 in RPBE), though two of those were only a Cu precursor's own decomposition. The count stayed at 13 until more of nitrogen's steps were added, which made it 14, but that came after these results had been seen, so the gain is no test. It grew the metal in just 2 of 12 more that had been set aside as poorer tests. It grew a conducting nitride in 2 of 10 that did, and only from 450 °C. Of 28 that gave an oxide, another nitride or nothing, it wrongly grew the conductor in 11 (4 with that crowding), and nothing in 14. With O₂ or O₃ as the only co-reactant, all 12 processes of Co, Cu, Ni and W really gave oxides, but it gave the metal in 7. It was off by a mean 122 K (23% of the absolute temperature; +89 K with its sign) in 11 lowest reported temperatures of growth, most of all on the nitrides, against 79 K for guessing their median. In 11 temperatures of decomposition, many only bounds and none on Cu or Ni, it was off by 264 K (51%; +264 K), or 135 K (26%; +84 K) with graphite, against 66 K. Those figures count as 650 °C the 2 that didn't grow below that, and the 7 that didn't decompose (1 with graphite)."], "members": [{"member": "Mo(110)", "note": "In rev-vdW-DF2 MoO2I2's dose is over 10,000 times its vapour pressure at 50 to 75 °C, so it would probably just condense there. The model doesn't let it, so any growth there may be false. Near or below the simulated amounts of O*, DFT's layers rebuild the face or react, so their saturation is unsure, and a real face may go on reacting.", "rev-vdW-DF2": 0.0, "r²SCAN+rVV10": 0.0, "optB88-vdW": 0.0, "RPBE": 0.0}, {"member": "Mo(111)", "note": "MoO2I or MoO3 leaves as fast as its vapour pressure in the model allows at 550 and 625 to 650 °C in rev-vdW-DF2; 550 to 650 °C in optB88-vdW. That rate is an upper bound, and the pressure can be several powers of ten off, so any etching, onset or end of growth there is unsure. In rev-vdW-DF2 MoO2I2's dose is over 10,000 times its vapour pressure at 50 to 75 °C, so it would probably just condense there. The model doesn't let it, so any growth there may be false. In rev-vdW-DF2 at 225 to 650 °C the cycles leave over 1.5 units of adsorbed oxide on each nm². Its crowding is from DFT's layers, which from 5 or 6 units a nm² are two storeys of linked oxide, so a real face may go on oxidising. Those curves are unsure among O*, and any oxyhalides keep their footprints. Near or below the simulated amounts of B*, DFT's layers rebuild the face or react, so their saturation is unsure, and a real face may go on reacting.", "rev-vdW-DF2": 0.0, "r²SCAN+rVV10": 0.0, "optB88-vdW": 0.0, "RPBE": 0.0}, {"member": "Mo(321)", "note": "In the model all sites are alike, and each fragment and top has the best place that was found, so on this face every site can act as the step's edge, and the terraces have no paths of their own. MoO3 leaves as fast as its vapour pressure in the model allows at 625 to 650 °C in rev-vdW-DF2. That rate is an upper bound, and the pressure can be several powers of ten off, so any etching, onset or end of growth there is unsure. In rev-vdW-DF2 MoO2I2's dose is over 10,000 times its vapour pressure at 50 to 75 °C, so it would probably just condense there. The model doesn't let it, so any growth there may be false. Near or below the simulated amounts of B* and O*, DFT's layers rebuild the face or react, so their saturation is unsure, and a real face may go on reacting.", "rev-vdW-DF2": 0.0, "r²SCAN+rVV10": 0.0, "optB88-vdW": 0.0, "RPBE": 0.0}], "agreement": {"margin": 25.0, "all methods but RPBE": {"on_each_member's_sign": {"agree": 0, "disagree": 0, "too_close_to_tell": 3}, "on_each_pair's_order": {"agree": 0, "disagree": 0, "too_close_to_tell": 3}}, "all methods": {"on_each_member's_sign": {"agree": 0, "disagree": 0, "too_close_to_tell": 3}, "on_each_pair's_order": {"agree": 0, "disagree": 0, "too_close_to_tell": 3}}, "r²SCAN+rVV10 against rev-vdW-DF2": {"on_each_member's_sign": {"agree": 0, "disagree": 0, "too_close_to_tell": 3}, "on_each_pair's_order": {"agree": 0, "disagree": 0, "too_close_to_tell": 3}, "mean_difference": 0.0, "mean_absolute_difference_as_percent_of_the_mean_size": null, "mean_absolute_difference_in_changes_between_members_as_percent_of_their_mean_size": null}, "optB88-vdW against rev-vdW-DF2": {"on_each_member's_sign": {"agree": 0, "disagree": 0, "too_close_to_tell": 3}, "on_each_pair's_order": {"agree": 0, "disagree": 0, "too_close_to_tell": 3}, "mean_difference": 0.0, "mean_absolute_difference_as_percent_of_the_mean_size": null, "mean_absolute_difference_in_changes_between_members_as_percent_of_their_mean_size": null}, "RPBE against rev-vdW-DF2": {"on_each_member's_sign": {"agree": 0, "disagree": 0, "too_close_to_tell": 3}, "on_each_pair's_order": {"agree": 0, "disagree": 0, "too_close_to_tell": 3}, "mean_difference": 0.0, "mean_absolute_difference_as_percent_of_the_mean_size": null, "mean_absolute_difference_in_changes_between_members_as_percent_of_their_mean_size": null}}}]}